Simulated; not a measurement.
{"formula": "Ag4HgSi2S7", "space_group": "Cc", "property": "surface energy and band edges", "of": {"face": "(1 1 0)", "terminations": ["S, with S at 0.77 Å beneath it as cut", "S, with Ag at 0.18 Å and Ag at 0.65 Å beneath it as cut"]}, "method": {"name": "r²SCAN on a slab", "program": "dft"}, "notes": ["The cut isn't flat, but goes round some atoms.", "The cut breaks 7.2 Ag–S (2.51 to 2.72 Å), 2.0 Hg–S (2.58 Å) and 1.0 Si–S (2.24 Å) bonds per nm², for the two new faces together.", "The slab's two sides differ, so its energy and stress are their means, and any pair of numbers is in the order of the terminations.", "The slab is bare and stoichiometric. A learned potential (PET-OMat) chose its cut.", "The values leave out spin–orbit coupling.", "The remaining notes are on the crystal's structure and ground state.", "r²SCAN puts Cu's and Ag's filled d levels too high, so such a compound's gap is typically 0.6 to 1.1 eV too narrow, and can close."], "caution": "Some of these results are doubtful; see the notes after them.", "structure": {"cell": {"a": 17.298, "b": 6.697, "c": 10.551, "beta": 92.41}, "sites": [["Ag", "4a", 0, 0.0954, 0], ["Ag", "4a", 0.0646, 0.2739, 0.3649], ["Ag", "4a", 0.2174, 0.3046, 0.0668], ["Ag", "4a", 0.2758, 0.1708, 0.4532], ["Hg", "4a", 0.4316, 0.1592, 0.1908], ["Si", "4a", 0.1395, 0.1824, 0.7101], ["Si", "4a", 0.3482, 0.3282, 0.7813], ["S", "4a", 0.0545, 0.3259, 0.8217], ["S", "4a", 0.1091, 0.1144, 0.1686], ["S", "4a", 0.1616, 0.3414, 0.5456], ["S", "4a", 0.2436, 0.1739, 0.8443], ["S", "4a", 0.316, 0.3674, 0.2509], ["S", "4a", 0.3888, 0.1913, 0.6142], ["S", "4a", 0.4277, 0.2799, 0.9348]], "relaxed_in": "r²SCAN", "starting_structure": "a guess, made by putting other elements into another crystal's structure, and relaxing or resizing it with learned potentials", "slab": {"atoms": 84, "thickness_A": 18.7, "surface_cell": {"a": 9.27, "b": 10.55, "gamma": 92.2}}}, "values": {"mean_surface_energy_J_per_m2": null, "ionisation_energy_eV": null, "electron_affinity_eV": null}, "ground_state": {"method": "r²SCAN", "program": "dft", "energy_above_hull_meV_per_atom": 3, "magnetic_order": "none"}, "notes_on_the_results": {"notes": ["As cut, the slab has an electric field inside, from a polar cut or from charge that passes between its sides, and it wasn't relaxed. Another termination of this face needn't have one. Such a field tilts a slab's levels, and makes its energy depend on its thickness. So its figures are unreliable, and none is given as a value."], "on_the_method": {"known_error": "None applies, since it gives no value."}}, "run_times": {"this_property": ["The learned potential PET-OMat, first guess at the structure, which DFT may not use (28 atoms): 15 s on 4 vCPUs (AMD EPYC).", "The learned potential PET-OMat, screening and relaxations of candidate slabs, 8 runs: from 13 s (at most 128 atoms) to 14 min (at most 128 atoms, 16 faces) on 16 vCPUs (AMD EPYC), summing to 36 min.", "r²SCAN single point, 29 runs: from 13 s (56 atoms, 9 k-points) to 14 min (168 atoms, 27 k-points, cell with vacuum) on 16 vCPUs, summing to 1.7 h.", "r²SCAN single point, 3 runs (28 atoms): from 23 s (18 k-points) to 48 s (24 k-points) on 4 vCPUs (AMD EPYC), summing to 1.7 min.", "r²SCAN single point, 3 runs (252 atoms, cell with vacuum): from 4.1 min (3 k-points) to 15 min (12 k-points) on 32 vCPUs, summing to 33 min.", "r²SCAN relaxation in a fixed cell, 3 runs (cell with vacuum): from 3.7 min (84 atoms, 4 k-points, 13 steps) to 11 min (140 atoms, 9 k-points, 9 steps) on 16 vCPUs (AMD EPYC), summing to 21 min.", "r²SCAN single point with band energies, 2 runs: 14 s (28 atoms, 30 k-points, bands at 1 k-point) and 13 min (140 atoms, 20 k-points, bands at 14 k-points, cell with vacuum) on 16 vCPUs (AMD EPYC).", "r²SCAN single point with band energies (28 atoms, 15 k-points, bands at 1 k-point): 26 s on 4 vCPUs (AMD EPYC).", "HSE06 single point with band energies (28 atoms, 30 k-points, bands at 2 k-points): 74 s on 32 vCPUs (AMD EPYC).", "Together these used 65 vCPU-hours.", "These runs were for 11 cuts of its faces together."]}}